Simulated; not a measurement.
{"formula": "Ag3AsO4", "space_group": "C2/c", "property": "infrared spectrum", "method": {"name": "r²SCAN, from the harmonic vibrations at Γ and the Born charges", "program": "dft", "known_error": "In our tests of r²SCAN on 200 measured infrared and Raman lines of 41 crystals, half of the frequencies were within 1.6% and nine in ten within 7%, soft ones worst, but no intensity was compared with a measurement."}, "notes": ["By symmetry, the optical modes are 10Ag + 11Bg, seen in Raman spectra alone; and 12Au + 12Bu, seen in infrared spectra alone.", "Only a few kinds of bond are examined in naming a mode's motion, so it may also stretch others.", "The lines are at their harmonic, transverse frequencies. Stability away from Γ wasn't calculated. Intensities are areas, averaged over directions and for a mole of the formula as it's written. A relative one has the largest as 100, and is null where symmetry forbids the line. Brackets give the direction of the field that is absorbed. Only the main shares of the kinetic energy are given.", "The remaining notes are on the crystal's structure and ground state.", "r²SCAN puts Cu's and Ag's filled d levels too high, so such a compound's gap is typically 0.8 to 1.5 eV too narrow, and can close."], "structure": {"cell": {"a": 10.14, "b": 4.985, "c": 10.296, "beta": 115.47}, "sites": [["Ag", "4a", 0, 0, 0], ["Ag", "8f", 0.2348, 0.4473, 0.0924], ["As", "4e", 0, 0.5202, 0.25], ["O", "8f", 0.0897, 0.3252, 0.3973], ["O", "8f", 0.1214, 0.2841, 0.7195]], "relaxed_in": "r²SCAN", "starting_structure": "a guess, made by putting other elements into another crystal's structure, and relaxing or resizing it with learned potentials"}, "values": {"infrared_active_lines": 24, "strongest_line_cm-1": 768, "its_intensity_km_per_mol": 687, "total_intensity_km_per_mol": 3055, "highest_polar_longitudinal_frequency_cm-1": 810, "lines": [{"frequency_cm-1": 37, "symmetry": "Au (∥ b)", "relative_intensity": 0, "raman_active": false, "kinetic_energy": "Ag 97%"}, {"frequency_cm-1": 44, "symmetry": "Bu (⊥ b)", "relative_intensity": 2, "raman_active": false, "kinetic_energy": "Ag 89%"}, {"frequency_cm-1": 51, "symmetry": "Bg", "relative_intensity": null, "raman_active": true, "kinetic_energy": "Ag 64%, As 19%, O 17%"}, {"frequency_cm-1": 58, "symmetry": "Ag", "relative_intensity": null, "raman_active": true, "kinetic_energy": "O 38%, Ag 31%, As 31%", "motion": "shifts AsO₄ groups"}, {"frequency_cm-1": 61, "symmetry": "Bu (⊥ b)", "relative_intensity": 0, "raman_active": false, "kinetic_energy": "Ag 97%"}, {"frequency_cm-1": 66, "symmetry": "Au (∥ b)", "relative_intensity": 0, "raman_active": false, "kinetic_energy": "Ag 94%"}, {"frequency_cm-1": 69, "symmetry": "Bu (⊥ b)", "relative_intensity": 0, "raman_active": false, "kinetic_energy": "Ag 89%"}, {"frequency_cm-1": 72, "symmetry": "Au (∥ b)", "relative_intensity": 1, "raman_active": false, "kinetic_energy": "Ag 93%"}, {"frequency_cm-1": 79, "symmetry": "Ag", "relative_intensity": null, "raman_active": true, "kinetic_energy": "Ag 72%, O 15%"}, {"frequency_cm-1": 83, "symmetry": "Bg", "relative_intensity": null, "raman_active": true, "kinetic_energy": "Ag 79%, O 18%"}, {"frequency_cm-1": 93, "symmetry": "Au (∥ b)", "relative_intensity": 0, "raman_active": false, "kinetic_energy": "Ag 94%"}, {"frequency_cm-1": 94, "symmetry": "Bg", "relative_intensity": null, "raman_active": true, "kinetic_energy": "Ag 67%, O 17%, As 17%"}, {"frequency_cm-1": 99, "symmetry": "Ag", "relative_intensity": null, "raman_active": true, "kinetic_energy": "Ag 71%, O 24%"}, {"frequency_cm-1": 103, "symmetry": "Bu (⊥ b)", "relative_intensity": 2, "raman_active": false, "kinetic_energy": "Ag 88%"}, {"frequency_cm-1": 114, "symmetry": "Au (∥ b)", "relative_intensity": 2, "raman_active": false, "kinetic_energy": "Ag 81%, O 17%"}, {"frequency_cm-1": 124, "symmetry": "Ag", "relative_intensity": null, "raman_active": true, "kinetic_energy": "Ag 96%"}, {"frequency_cm-1": 135, "symmetry": "Bu (⊥ b)", "relative_intensity": 14, "raman_active": false, "kinetic_energy": "Ag 36%, O 33%, As 31%", "motion": "shifts AsO₄ groups"}, {"frequency_cm-1": 141, "symmetry": "Bg", "relative_intensity": null, "raman_active": true, "kinetic_energy": "Ag 62%, O 20%, As 18%"}, {"frequency_cm-1": 176, "symmetry": "Bg", "relative_intensity": null, "raman_active": true, "kinetic_energy": "O 50%, As 45%", "motion": "shifts AsO₄ groups"}, {"frequency_cm-1": 177, "symmetry": "Au (∥ b)", "relative_intensity": 11, "raman_active": false, "kinetic_energy": "Ag 39%, As 35%, O 26%"}, {"frequency_cm-1": 189, "symmetry": "Bu (⊥ b)", "relative_intensity": 7, "raman_active": false, "kinetic_energy": "O 66%, Ag 23%", "motion": "turns AsO₄ groups"}, {"frequency_cm-1": 204, "symmetry": "Ag", "relative_intensity": null, "raman_active": true, "kinetic_energy": "O 75%, Ag 21%", "motion": "turns AsO₄ groups"}, {"frequency_cm-1": 221, "symmetry": "Bg", "relative_intensity": null, "raman_active": true, "kinetic_energy": "O 71%, As 26%", "motion": "turns AsO₄ groups"}, {"frequency_cm-1": 226, "symmetry": "Bu (⊥ b)", "relative_intensity": 3, "raman_active": false, "kinetic_energy": "O 56%, As 29%", "motion": "stretches Ag–O"}, {"frequency_cm-1": 228, "symmetry": "Au (∥ b)", "relative_intensity": 0, "raman_active": false, "kinetic_energy": "O 76%, Ag 23%", "motion": "turns AsO₄ groups"}, {"frequency_cm-1": 267, "symmetry": "Bu (⊥ b)", "relative_intensity": 0, "raman_active": false, "kinetic_energy": "O 71%, Ag 17%", "motion": "turns AsO₄ groups"}, {"frequency_cm-1": 286, "symmetry": "Bg", "relative_intensity": null, "raman_active": true, "kinetic_energy": "O 81%", "motion": "turns AsO₄ groups"}, {"frequency_cm-1": 333, "symmetry": "Au (∥ b)", "relative_intensity": 10, "raman_active": false, "kinetic_energy": "O 86%", "motion": "bends AsO₄ groups"}, {"frequency_cm-1": 334, "symmetry": "Ag", "relative_intensity": null, "raman_active": true, "kinetic_energy": "O 84%", "motion": "bends AsO₄ groups"}, {"frequency_cm-1": 364, "symmetry": "Bu (⊥ b)", "relative_intensity": 39, "raman_active": false, "kinetic_energy": "O 77%, As 21%", "motion": "bends AsO₄ groups"}, {"frequency_cm-1": 366, "symmetry": "Bg", "relative_intensity": null, "raman_active": true, "kinetic_energy": "O 77%, As 20%", "motion": "bends AsO₄ groups"}, {"frequency_cm-1": 366, "symmetry": "Au (∥ b)", "relative_intensity": 2, "raman_active": false, "kinetic_energy": "O 97%", "motion": "bends AsO₄ groups"}, {"frequency_cm-1": 395, "symmetry": "Ag", "relative_intensity": null, "raman_active": true, "kinetic_energy": "O 96%", "motion": "bends AsO₄ groups"}, {"frequency_cm-1": 416, "symmetry": "Ag", "relative_intensity": null, "raman_active": true, "kinetic_energy": "O 86%", "motion": "bends AsO₄ groups"}, {"frequency_cm-1": 425, "symmetry": "Au (∥ b)", "relative_intensity": 36, "raman_active": false, "kinetic_energy": "O 88%", "motion": "bends AsO₄ groups"}, {"frequency_cm-1": 427, "symmetry": "Bu (⊥ b)", "relative_intensity": 77, "raman_active": false, "kinetic_energy": "O 84%", "motion": "bends AsO₄ groups"}, {"frequency_cm-1": 464, "symmetry": "Bg", "relative_intensity": null, "raman_active": true, "kinetic_energy": "O 89%", "motion": "bends AsO₄ groups"}, {"frequency_cm-1": 751, "symmetry": "Bu (⊥ b)", "relative_intensity": 70, "raman_active": false, "kinetic_energy": "O 80%, As 20%", "motion": "stretches As–O antisymmetrically"}, {"frequency_cm-1": 754, "symmetry": "Bg", "relative_intensity": null, "raman_active": true, "kinetic_energy": "O 80%, As 20%", "motion": "stretches As–O antisymmetrically"}, {"frequency_cm-1": 754, "symmetry": "Ag", "relative_intensity": null, "raman_active": true, "kinetic_energy": "O 82%, As 18%", "motion": "stretches As–O antisymmetrically"}, {"frequency_cm-1": 756, "symmetry": "Au (∥ b)", "relative_intensity": 61, "raman_active": false, "kinetic_energy": "O 83%, As 17%", "motion": "stretches As–O antisymmetrically"}, {"frequency_cm-1": 768, "symmetry": "Bu (⊥ b)", "relative_intensity": 100, "raman_active": false, "kinetic_energy": "O 81%, As 19%", "motion": "stretches As–O antisymmetrically"}, {"frequency_cm-1": 775, "symmetry": "Au (∥ b)", "relative_intensity": 6, "raman_active": false, "kinetic_energy": "O 97%", "motion": "stretches As–O"}, {"frequency_cm-1": 775, "symmetry": "Ag", "relative_intensity": null, "raman_active": true, "kinetic_energy": "O 99%", "motion": "stretches As–O symmetrically"}, {"frequency_cm-1": 803, "symmetry": "Bg", "relative_intensity": null, "raman_active": true, "kinetic_energy": "O 79%, As 21%", "motion": "stretches As–O antisymmetrically"}]}, "ground_state": {"method": "r²SCAN", "program": "dft", "energy_above_hull_meV_per_atom": 0, "magnetic_order": "none"}, "notes_on_the_results": {"notes": ["The Born charges, as means over directions and each element's atoms, are 1.29 for Ag, 3.27 for As and −1.78 for O. A line's dipole needn't follow from the mean Born charges, since their principal values run from 0.90 to 1.73 for Ag and from −2.41 to −1.28 for O."]}, "run_times": {"this_property": ["r²SCAN DFPT Γ-point phonons, permittivity and Born charges with their ground state (16 atoms, 192 k-points, further k-points of its own for the field's response): 2.2 min on 16 vCPUs (AMD EPYC)."]}}